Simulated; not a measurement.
{"property": "migration barrier, by several methods", "host": "SiGe", "host_structure": "ordered zinc-blende", "defect": "interstitial Co", "charge": 1, "unpaired_electrons": 2, "definition": "The highest point of the lowest path that was found on which the guest can travel without end in at least one direction, counted from the defect's lowest form (a form is a relaxed local minimum), at a fixed charge and spin. As for diffusion in equilibrium, the path needn't pass through that form, though a guest that starts there has to get out of it first. The guest may take a host atom's site while that atom stays beside it (within 3.3 Å for the lowest form, unless the path has a lower one, and about 4.7 Å on the way, or 0.3 Å more in the larger cell). It leaves out the energy to form the defect, and any trapping at others. That path is r²SCAN's, for travel in all three dimensions. A rough first look in r²SCAN tried the charges +2, +1 and 0, and set aside +2, for which it had no lowest form that held its carriers. This one was taken as the lowest of the rest over part of the gap. It needn't be the stable one at a given Fermi level.", "in_every_method": "The structures are r²SCAN's, in fixed supercells on the host's r²SCAN lattice, and the other methods' values are at those. A method shares the doubts of those that it builds on. There is no zero-point, thermal or spin–orbit term, and the two functionals have no added dispersion term. The number of unpaired electrons is held. A charged cell has a uniform background, and no correction, which would nearly cancel in a barrier.", "check_against_measurements": "The measured barriers were of guests and vacancies, mostly in silicon, all under 2.1 eV, and none of a halogen. RPA+ and CCSD(T) came no nearer than r²SCAN. The search can miss a lower form or path, which no later method would mend, and a measured barrier can include trapping or be along a harder direction.", "methods": [{"method": "r²SCAN", "program": "dft", "how": "Plane-wave PAW DFT, on the host's r²SCAN lattice, with the supercell fixed and all atoms free. Forms were relaxed from many starts and joined by climbing-image elastic bands, in r²SCAN at 420 eV, in 64 sites with 2×2×2 k-points. The search then went on from its low forms and hops in 216 sites with one mean-value k-point. In all it took 106 relaxations and 46 bands in r²SCAN. r²SCAN's barrier is from single points on the deciding structures, at 520 eV with 2×2×2 k-points. Those runs were made earlier, and aren't among the times below.", "known_error": "It missed 20 measured barriers in covalent semiconductors by 0.11 eV on average (at worst 0.75 too low).", "barrier_eV": 0.72}, {"method": "HSE06", "program": "dft", "how": "r²SCAN's value, plus the change from r²SCAN to HSE06 in self-consistent single points, in 64 sites at 520 eV with 2×2×2 k-points.", "known_error": "It missed 20 measured barriers in covalent semiconductors by 0.14 eV on average (at worst 0.76 too low).", "barrier_eV": 0.76}, {"method": "RPA+ on r²SCAN's orbitals", "program": "dft", "how": "r²SCAN's value, plus the change from r²SCAN to exact exchange with random-phase correlation and a local short-range correction, evaluated once on r²SCAN's orbitals. That is for the whole cell of 64 sites at 500 eV, without the cores' correlation, at the one k-point (½, ½, 0).", "known_error": "It missed 19 measured barriers in covalent semiconductors by 0.11 eV on average (at worst 0.78 too low). Another k-point moved its change by up to 0.24 eV in a test with a small gap, and by 0.03 or less in four others.", "barrier_eV": 0.65, "each_run_with_its_scf": ["23.4 minutes on 32 vCPUs, with 23 GiB", "22.3 minutes on 32 vCPUs, with 23 GiB"]}, {"method": "RPA+ on HSE06's orbitals", "program": "dft", "how": "HSE06's value, plus the change from HSE06 to exact exchange with random-phase correlation and a local short-range correction, evaluated once on HSE06's orbitals. That is for the whole cell of 64 sites at 500 eV, without the cores' correlation, at the one k-point (½, ½, 0).", "known_error": "It missed 20 measured barriers in covalent semiconductors by 0.11 eV on average (at worst 0.77 too low). Other k-points moved its change by up to 0.05 eV in five hops in Si and Ge.", "barrier_eV": 0.72, "each_run_with_its_scf": ["31.2 minutes on 32 vCPUs, with 33 GiB", "30.8 minutes on 32 vCPUs, with 33 GiB"]}, {"method": "CCSD(T) embedded in RPA+", "program": "dft", "how": "The value in RPA+ on HSE06's orbitals, plus the change when coupled cluster with singles, doubles and perturbative triples replaces it for a region around the defect, in the same cell and at the same k-point. It keeps about 8 to 11 virtual natural orbitals for each occupied one, with an MP2 correction for more. The rest of the crystal stays in RPA+.", "known_error": "It missed 20 measured barriers in covalent semiconductors by 0.11 eV on average (at worst 0.73 too low). A larger region or more virtual orbitals moved it by up to 0.03 eV in five simple closed-shell hops.", "why_null": "It wasn't run, since a region of whole shells, with all the nearest neighbours of the atoms that change, would have over about 33 occupied orbitals, the limit that was set for these machines' memory.", "barrier_eV": null}], "structures": {"about": "r²SCAN's places in the smaller cell, in Å, of the atoms near the change, at the minimum and then at the saddle, where like atoms are paired by nearness. The saddle needn't lie beside the minimum, so the arrows needn't show a single hop, and an atom's periodic image may be nearer to the guest than the place that is shown.", "unit_cell_ang": [[5.545, 0.0, 0.0], [0.0, 5.545, 0.0], [0.0, 0.0, 5.545]], "supercell_ang": [[0.0, 0.0, 11.09], [11.09, 0.0, 0.0], [0.0, 11.09, 0.0]], "atoms": ["Co 0.00 0.00 0.00 → 0.93 -1.10 0.98", "Si -1.41 -1.40 1.41 → -1.37 -1.39 1.36", "Ge 0.00 -2.79 0.00 → -0.05 -2.94 -0.13", "Ge 0.00 0.01 2.79 → 0.01 0.08 2.89", "Ge 2.80 0.01 0.00 → 2.84 0.03 0.00", "Si 1.41 -1.40 -1.41 → 1.36 -1.43 -1.42", "Si -1.41 1.42 -1.41 → -1.38 1.39 -1.38", "Si 1.41 1.42 1.41 → 1.38 1.44 1.41", "Ge -2.79 0.01 0.00 → -2.76 0.02 0.00", "Ge 0.00 0.01 -2.80 → 0.00 0.01 -2.77", "Ge 0.00 2.80 0.00 → 0.00 2.79 0.00", "Ge 2.78 -2.77 2.78 → 2.76 -2.73 2.76", "Si 1.40 -4.15 1.40 → 1.38 -4.17 1.38", "Si 1.40 -1.39 4.16 → 1.41 -1.36 4.21"]}, "run_times": ["r²SCAN single point, in the DFT code, 2 runs (65 atoms): 46 to 72 s each on 16 vCPUs (AMD EPYC).", "HSE06 single point, in the DFT code, 2 runs (65 atoms): 294 to 540 s each on 16 vCPUs (AMD EPYC).", "RPA+ single point on r²SCAN's orbitals, in the DFT code, 2 runs (65 atoms): 1,341 to 1,403 s each on 32 vCPUs (AMD EPYC).", "RPA+ single point on HSE06's orbitals, in the DFT code, 2 runs (65 atoms): 1,847 to 1,872 s each on 32 vCPUs (AMD EPYC)."]}